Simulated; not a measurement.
{"series": "Local modes of Na_Zn–H_i(0) across hosts", "what_changes": "the host", "about": "These values are gathered from the members' own records, and the series may have further members that aren't given here. A pair of members is compared in the methods that have both. The methods disagree on it if two put it in opposite orders, each by more than any stated margin, and it's otherwise too close to tell if one is within that margin. Signs are counted likewise. A percentage is null where the mean size is within the margin. Agreement between methods doesn't show that they're right.", "quantities": [{"quantity": "the harmonic wavenumber of the highest local vibrational mode of the defect's light atoms and their neighbours, in cm⁻¹", "methods_and_checks": ["Plane-wave PAW DFT in VASP, by finite displacements, in cells of 64 to 224 sites. Each method relaxes the defect itself, on one fixed lattice. A mode counts as local only outside the host's phonon bands, so a defect with none may still vibrate faster than one whose mode lies in a gap between them. Another method's value is for the mode that is highest in r²SCAN, though it may not be that method's own highest. It's r²SCAN's value times their ratio, which may be from a smaller cell or fewer k-points. A small v is a vacancy. For modes of H, r²SCAN passed a check against 43 measured lines, mostly stretches, in Si, Ge, III–V and II–VI compounds and oxides. Taking the anharmonic fundamental where one is given, it was 3.3% off on average and 12% at worst, and its changes between defects in one host were 15% off, with the right sign in all 61 that were over 3%. Ten of those stretches have only a harmonic value, which was 5% too high on average. With the same anharmonic shifts, HSE06 was about 4% off (mostly too high), PBEsol 6% (mostly too low) and RPBE 3%."], "members": [{"member": "wurtzite ZnO", "note": "In r²SCAN it lies 513% above the host's phonon bands. The light atom with the largest share is H (94%), which is nearest to O at 0.97 Å.", "r²SCAN": 3576.0, "HSE06": 3661.0, "PBEsol": 3400.0, "RPBE": 3499.0}, {"member": "zinc-blende ZnS", "note": "In r²SCAN it lies 646% above the host's phonon bands. The light atom with the largest share is H (97%), which is nearest to S at 1.35 Å.", "r²SCAN": 2624.0, "HSE06": 2674.0, "PBEsol": 2508.0, "RPBE": 2569.0}], "agreement": {"margin": 10.0, "all methods": {"on_each_member's_sign": {"agree": 2, "disagree": 0}, "on_each_pair's_order": {"agree": 1, "disagree": 0}}, "HSE06 against r²SCAN": {"on_each_member's_sign": {"agree": 2, "disagree": 0}, "on_each_pair's_order": {"agree": 1, "disagree": 0}, "mean_difference": 67.5, "mean_absolute_difference_as_percent_of_the_mean_size": 2.2, "mean_absolute_difference_in_changes_between_members_as_percent_of_their_mean_size": 3.7}, "PBEsol against r²SCAN": {"on_each_member's_sign": {"agree": 2, "disagree": 0}, "on_each_pair's_order": {"agree": 1, "disagree": 0}, "mean_difference": -146.0, "mean_absolute_difference_as_percent_of_the_mean_size": 4.7, "mean_absolute_difference_in_changes_between_members_as_percent_of_their_mean_size": 6.3}, "RPBE against r²SCAN": {"on_each_member's_sign": {"agree": 2, "disagree": 0}, "on_each_pair's_order": {"agree": 1, "disagree": 0}, "mean_difference": -66.0, "mean_absolute_difference_as_percent_of_the_mean_size": 2.1, "mean_absolute_difference_in_changes_between_members_as_percent_of_their_mean_size": 2.3}}}]}